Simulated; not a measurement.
{"series": "Interstitials at the coherent twin boundary on (1 1 1) in zinc-blende GaP", "what_changes": "the guest", "about": "These values are gathered from the members' own records, and the series may have further members that aren't given here. A pair of members is compared in the methods that have both. The methods disagree on it if two put it in opposite orders, each by more than any stated margin, and it's otherwise too close to tell if one is within that margin. Signs are counted likewise. A percentage is null where the mean size is within the margin. Agreement between methods doesn't show that they're right.", "quantities": [{"quantity": "the segregation energy on the lowest site found in the fault's own layers, in eV", "methods_and_checks": [{"for": ["interstitial H, at a charge of +1", "interstitial Li, at a charge of +1", "interstitial Na, at a charge of +1", "interstitial Cu, at a charge of +1"], "about": "Each energy is against a site far from the fault, and is negative where the fault binds the guest. The fault is polar: in r²SCAN an electron's potential energy steps by −0.003 eV across it, as the height rises towards the cation face. So a positive guest lies 0.003 eV higher anywhere above the fault, until free carriers screen the step. Its energies are shifted to count from the crystal on the other side, with the repeated cell's own field taken out. Every method takes r²SCAN's step, so they agree more than they otherwise would. r²SCAN relaxed a member in VASP 6.6.1, with plane waves and PAW, and any other functional is a single point on that structure, scaled to its own volume but for HSE06, which had one k-point and adds r²SCAN's change from that to its mesh. No segregation energy has been checked against a measurement. Any checks and tests that are quoted were made in another program, our DFT code, on like cells. On 33 cases in semiconductors, the two programs' segregation energies differed on average by 0.005 eV (2%) in r²SCAN and 0.004 (2%) in HSE06, and at most by 0.04 of 1.5 eV."}, {"for": ["interstitial He, neutral"], "about": "Each energy is against a site far from the fault, and is negative where the fault binds the guest. r²SCAN relaxed a member in VASP 6.6.1, with plane waves and PAW, and any other functional is a single point on that structure, scaled to its own volume but for HSE06, which had one k-point and adds r²SCAN's change from that to its mesh. No segregation energy has been checked against a measurement. Any checks and tests that are quoted were made in another program, our DFT code, on like cells. On 33 cases in semiconductors, the two programs' segregation energies differed on average by 0.005 eV (2%) in r²SCAN and 0.004 (2%) in HSE06, and at most by 0.04 of 1.5 eV."}], "members": [{"member": "interstitial H, at a charge of +1", "r2SCAN": -0.044, "HSE06": -0.039, "PBEsol": -0.044}, {"member": "interstitial He, neutral", "r2SCAN": -0.226, "HSE06": -0.214, "PBEsol": -0.208}, {"member": "interstitial Li, at a charge of +1", "note": "A relaxation ended before it had converged.", "r2SCAN": -0.012, "HSE06": -0.012, "PBEsol": -0.012}, {"member": "interstitial Na, at a charge of +1", "r2SCAN": -0.537, "HSE06": -0.542, "PBEsol": -0.52}, {"member": "interstitial Cu, at a charge of +1", "r2SCAN": -0.017, "HSE06": -0.014, "PBEsol": -0.019}], "agreement": {"margin": 0.01, "all methods": {"on_each_member's_sign": {"agree": 5, "disagree": 0}, "on_each_pair's_order": {"agree": 9, "disagree": 0, "too_close_to_tell": 1}}, "HSE06 against r2SCAN": {"on_each_member's_sign": {"agree": 5, "disagree": 0}, "on_each_pair's_order": {"agree": 9, "disagree": 0, "too_close_to_tell": 1}, "mean_difference": 0.003, "mean_absolute_difference_as_percent_of_the_mean_size": 3.0, "mean_absolute_difference_in_changes_between_members_as_percent_of_their_mean_size": 3.1}, "PBEsol against r2SCAN": {"on_each_member's_sign": {"agree": 5, "disagree": 0}, "on_each_pair's_order": {"agree": 9, "disagree": 0, "too_close_to_tell": 1}, "mean_difference": 0.0066, "mean_absolute_difference_as_percent_of_the_mean_size": 4.4, "mean_absolute_difference_in_changes_between_members_as_percent_of_their_mean_size": 4.5}}}]}